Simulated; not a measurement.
{"formula": "K3CmO3", "space_group": "Imma", "property": "magnetic ground state among collinear orders", "method": {"name": "r²SCAN", "program": "dft", "known_error": "On compounds of Ce, Yb and the actinides in our tests, it told rightly whether a magnet has a net moment or is an antiferromagnet in 29 of 41, and gave moments to 30 of 43 that have no magnetic order."}, "notes": ["The moments are spins alone, and a site's is that within a sphere whose radius is about 0.4 of its atom's shortest bond.", "A label such as O1 counts that element's sites, in the structure's order.", "The values with spin–orbit coupling rest on a further run, with no atom moved and the spins started along c. All the others leave it out.", "Nearly all the compounds of Cm from which the hull is built are copies of like elements' compounds, so a missing competing phase is likelier than usual.", "The ground state's two gaps alone don't show whether spin–orbit coupling has inverted the bands.", "With spin–orbit coupling a gap in r²SCAN is usually too narrow, unless the bands are inverted, so it needn't be nearer the real one than the gap without."], "caution": "Some of these results are doubtful; see the notes after them.", "values": {"magnetic_order": "antiferromagnetic", "kind_of_order_is_decided_in_this_method": true, "net_moment_μB_per_formula_unit": 0.0, "site_moments_μB": {"Cm": [6.07, -6.07], "O1": [0.03, -0.03]}, "with_spin_orbit": {"sizes_of_spin_moments_μB": {"Cm": 5.88}}, "without_it_on_the_same_k_points": {"sizes_of_spin_moments_μB": {"Cm": 6.07}}, "list_of_orders": [{"order": "the ground state's order (spins opposed in all of the Cm–Cm pairs at 3.58 Å and all at 6.09 Å)", "energy_meV_per_magnetic_atom": -15.8}, {"order": "spins opposed in all of the Cm–Cm pairs at 3.58 Å and half at 6.09 Å", "energy_meV_per_magnetic_atom": -15.8}, {"order": "spins opposed in all of the Cm–Cm pairs at 3.58 Å and none at 6.09 Å", "energy_meV_per_magnetic_atom": -15.7}, {"order": "spins opposed in half of the Cm–Cm pairs at 3.58 Å and none at 6.09 Å", "energy_meV_per_magnetic_atom": -8.1}, {"order": "parallel spins", "energy_meV_per_magnetic_atom": 0}]}, "structure": {"cell": {"a": 7.007, "b": 7.542, "c": 11.043}, "sites": [["K", "4e", 0, 0.25, 0.22], ["K", "8f", 0.2513, 0, 0], ["Cm", "4e", 0, 0.25, 0.7834], ["O", "4e", 0, 0.25, 0.9777], ["O", "8g", 0.25, 0.5437, 0.25]], "relaxed_in": "r²SCAN", "starting_structure": "a guess, made by putting other elements into another crystal's structure, with its cell estimated from like compounds, by learned potentials and a fit to DFT's volumes"}, "ground_state": {"method": "r²SCAN", "program": "dft", "energy_above_hull_meV_per_atom": 27}, "notes_on_the_results": {"notes": ["By their coarse meshes of k-points, the list's energies can be several meV off.", "Spins are opposed in all of the Cm–Cm pairs at 3.58 Å. The spins form alternating (110) layers, 2.6 Å apart.", "This is the lowest state found from nine collinear starts. The list's distances and energies, per Cm, are from rougher runs with fewer k-points, on the structure relaxed from parallel spins. With the full k-points, and relaxed only where that promised a gain, this state lies 15.8 meV per Cm below parallel spins. Relaxing this order promised next to no gain, so its structure is the one to which the parallel start relaxed. The list leaves out further states, from −8.1 up.", "At its size, the gap in r²SCAN is typically 20 to 40% too narrow, by our tests, and can be under half the real one."]}}